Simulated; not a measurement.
{"formula": "Y2Pt3AuSn4", "space_group": "P-4m2", "property": "Bader charges", "method": {"name": "r²SCAN, with Bader's analysis of the density", "program": "our DFT code", "known_error": "In our tests on over 100 crystals, our DFT code's and VASP's mean charges of an element differed by 0.01 e in the median, and by about 0.3 e at most, in perchlorates, where our DFT code's match a calculation with all the electrons."}, "notes": ["Sites are numbered by element in the order of the structure's list, and are given only where an element's atoms differ by 0.05 e or more.", "A Bader charge is not an oxidation state: in a salt it's usually smaller, and in an alloy it also counts how the atoms share the space.", "Our own script averages the atoms' charges, and gives any maximum of the density on a bond between two like atoms of a non-metal or metalloid to those atoms.", "Electrons between the atoms, as in an electride, count as an atom's unless the density has a maximum there.", "The values leave out spin–orbit coupling."], "structure": {"cell": {"a": 4.483, "c": 10.978}, "sites": [["Y", "2g", 0, 0.5, 0.2362], ["Pt", "1a", 0, 0, 0], ["Pt", "2g", 0, 0.5, 0.6311], ["Au", "1b", 0.5, 0.5, 0], ["Sn", "1c", 0.5, 0.5, 0.5], ["Sn", "1d", 0, 0, 0.5], ["Sn", "2g", 0, 0.5, 0.8645]], "relaxed_in": "r²SCAN", "starting_structure": "a guess, made by putting other elements into a known structure and scaling its cell"}, "values": {"mean_charges_e": {"Y": 1.79, "Pt": -1.49, "Au": -0.93, "Sn": 0.45}, "charges_of_unlike_sites_e": {"Pt1": -1.2, "Pt2": -1.64, "Sn1": 0.58, "Sn2": 0.57, "Sn3": 0.34}, "mean_basin_volumes_Å3": {"Y": 17.6, "Pt": 26.8, "Au": 23.7, "Sn": 20.4}}, "ground_state": {"method": "r²SCAN", "program": "our DFT code", "energy_above_hull_meV_per_atom": 126, "magnetic_order": "none"}, "run_times": {"this_property": ["Our DFT code, r²SCAN single point with Bader charges (10 atoms, 384 k-points): 40 s on 4 vCPUs (AMD EPYC)."]}}